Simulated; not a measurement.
{"material": "Pbcn Mo₂C(010) on Ima2 Ca₂Ga₂O₅(010)", "family": "metals on semiconductors and insulators", "design": {"substrate": "Ca2Ga2O5", "film": "Mo2C", "fit": 1}, "method": "One abrupt interface between two stoichiometric slabs in vacuum, at 0 K, with the film strained to the substrate. Indices are on the axes of each space group's standard setting. Each crystal was relaxed beforehand in r²SCAN+rVV10 in VASP. The learned potential PET-MAD ranked its faces and endings, and with D3 chose the arrangement, and but for magnetic metals and some other magnets set the film's thinning and inner displacements and each slab's far face, which DFT holds as they are. r²SCAN+rVV10 in our DFT code (PAW, 480 eV, dipole correction) relaxed up to 6 Å on each side of the interface, and the same atoms of each slab alone, for up to three pairs of endings. The values are those of the pair whose joined cell has the lowest energy in that DFT, once their unlike far faces are allowed for. The joined cells have the same atoms, and what one far face costs more than another is taken from single points of the same method, on slabs as wide as one repeat of the ending, which have those far faces, as the potential relaxed them, under the same top. Band edges are those of the unstrained bulk crystals in HSE06, plus any spin–orbit shift, lined up by the atoms' potentials in each slab's middle, and followed to the interface along any field there. The spin–orbit shifts of Ca₂Ga₂O₅ are from r²SCAN in VASP.", "check_against_measurements": {"summary": "The barriers were compared with published measurements on 249 pairs, whatever face was measured and with a pair's two barriers related by its measured gap, and were 0.45 eV off for electrons and 0.53 for holes (root mean square), with the largest misses on wide gaps. Their differences between two substrates under one metal beat predicting none, though for electrons only narrowly without the gaps of over 5 eV, but those between two metals on one substrate didn't: they were 0.44 eV off against 0.38, though 70% of those measured at 0.2 eV or more had the right sign. The works were compared with those of 62 pairs, mostly from liquid drops on ceramics or glass and then raised by 28% (the median by which the solid metals' calculated surface energies exceed their liquids' measured surface tensions), and were 0.76 J/m² too high on average, most of all on nitrides, SiC and diamond, and their differences were worse than predicting none (1.04 against 0.54 J/m²). The dipole is unchecked. Where two metals' barriers were calculated to differ by 0.65 eV or more, the measured difference was typically a third of that, so a ranking of metals is the calculation's, and may not hold in real contacts. The 25 electron barriers that were calculated at 0.6 eV or less, with 1.5 eV or more for holes, were 0.5 eV too low on average. About a fifth of the library was added after this comparison: most of its magnets, ordered alloys and semimetals, every crystal of over 24 atoms, and those with Pr, Nd or a noble gas. Eleven electron barriers with those metals, seven of them Cr's, were then 0.77 eV off, or 0.43 without Cr on BN, which was 2.2 eV too low. Three more were stopped unfinished.", "properties": {"electron barrier": {"bar": "missed, with an error in a change of substrate of 0.63 eV, against a bar of 0.40 and 1.31 for predicting no change", "least_change_taken_as_resolved": "0.65 eV"}, "hole barrier": {"bar": "missed, with an error in a change of substrate of 0.80 eV, against a bar of 0.40 and 1.71 for predicting no change", "least_change_taken_as_resolved": "0.8 eV"}}, "failed": {"a barrier's change between two metals on one substrate": "an error of 0.44 eV, against a bar of 0.40 and 0.38 for predicting no change", "work of separation": "an error in a change of 1.04 J/m², against a bar of 0.45 and 0.54 for predicting no change"}}, "known_limit": "Against measurements of liquid metals on crystals with a gap, this method's works of separation did worse than predicting no change. They are those of ideal, clean faces, and can be many times the measured ones, above all on diamond, SiC and nitrides. Our DFT code often warns that a k-mesh, which is shifted off Γ, lacks the crystal's symmetry. For 107 bulk crystals with that warning, the HSE06 gaps were within 0.1 eV of VASP's. Its effect on the slabs is untested.", "warnings": ["Nothing tests how far the two crystals would react in time, or whether this interface could be grown. Other faces, endings or oxygen contents can give very different values."], "caution": "Some of these results are doubtful; see the notes after them.", "substrate": {"formula": "Ca2Ga2O5", "space_group": "Ima2", "lattice_lengths_A": [14.574, 5.57, 5.346], "face": "(010)", "cells_in_the_ending": 1, "outer_planes_before_relaxing": "O₂, GaO₃ at 1.0 Å, Ca₄Ga₂ at 1.4 Å, GaO₃ at 1.9 Å (the cut goes through a plane of O₄, and leaves it partly filled, with O₂)", "on_the_relaxed_bare_face": "each element's outermost atom lies at a depth of 0.0 Å for O, 0.8 Å for Ca and 1.0 Å for Ga", "hse06_gap_eV": 4.0, "r2scan_rvv10_gap_without_spin_orbit_coupling_eV": 2.94, "spin_orbit_coupling_included": true, "bare_ionisation_energy_eV": 7.38, "bare_electron_affinity_eV": 3.37}, "film": {"formula": "Mo2C", "space_group": "Pbcn", "lattice_lengths_A": [4.721, 6.046, 5.207], "face": "(010)", "cells_in_the_ending": 1, "outer_planes_before_relaxing": "Mo₂C, Mo₂C at 1.5 Å", "on_the_relaxed_bare_face": "each element's outermost atom lies at a depth of 0.0 Å for C and 0.3 Å for Mo", "note": "The lattice lengths are the unstrained crystal's, and the bare levels the strained film's.", "bare_work_function_eV": 4.18}, "fit": "3 cells of Mo₂C(010) on 1 of Ca₂Ga₂O₅(010), with [001] along [001], in 77.9 Å² and 198 atoms; the film is strained by +2.9% and +2.7% in the plane and −2.9% along its normal", "values": {"electron_barrier_eV": 0.92, "hole_barrier_eV": 3.08, "work_of_separation_J_per_m2": 2.23, "shortest_distance_across_A": 1.99, "interface_dipole_eV": -0.12}, "standard_errors": {"work_of_separation_J_per_m2": 0.03, "electron_barrier_eV": 0.03, "hole_barrier_eV": 0.03, "interface_dipole_eV": 0.02, "shortest_distance_across_A": 0.02}, "definitions": {"electron_barrier_eV": "The substrate's conduction edge less the Fermi level.", "hole_barrier_eV": "The Fermi level less the substrate's valence edge.", "work_of_separation_J_per_m2": "The energy to part the interface into two relaxed slabs, with the film still strained.", "shortest_distance_across_A": "The shortest distance between an atom of the substrate and one of the film.", "interface_dipole_eV": "How far joining raises the film's levels against the substrate's, from where a common vacuum level puts them.", "standard_errors": "Rough allowances for tied endings, a field in a slab, charge in r²SCAN's bands or a semimetal's gap on the k-mesh. They aren't statistical, and leave out the method's own error."}, "search": ["the learned potential PET-MAD, with D3's dispersion, relaxed 64 placings of 6 pairs of endings, and has a work of separation of 2.38 J/m² for this one", "Ca₂Ga₂O₅ ends, before relaxing and in one cell of its face, in O₂, GaO₃ at 1.0 Å, Ca₄Ga₂ at 1.4 Å, GaO₃ at 1.9 Å (the cut goes through a plane of O₄, and leaves it partly filled, with O₂)", "Mo₂C ends, before relaxing and in one cell of its face, in Mo₂C, Mo₂C at 1.5 Å"], "other_endings": ["in the same DFT with Ca₂Ga₂O₅ ending in O₂, GaO₃ at 0.9 Å, Ca₄Ga₂ at 1.4 Å, GaO₃ at 1.8 Å (the cut goes through a plane of O₄, and leaves it partly filled, with O₂), which ranks 0.02 J/m² behind: electron barrier 0.99 eV, hole barrier 3.01 eV, dipole −0.07 eV and work of separation 2.16 J/m², with a bare ionisation energy of 7.26 eV for Ca₂Ga₂O₅ and Mo–O nearest across (its joined cell's furthest atom, of O, moved 0.81 Å)", "in the same DFT with Mo₂C ending in another arrangement of the same planes, which ranks 0.12 J/m² behind: electron barrier 0.49 eV, hole barrier 3.52 eV, dipole +0.51 eV and work of separation 2.39 J/m², with a bare work function of 4.37 eV for Mo₂C and Mo–O nearest across (its joined cell's furthest atom, of O, moved 1.53 Å; less sure, for a rearranged joined cell and the start of a reaction or of mixing)", "another pair of endings ties with the first in this ranking, so its values could have come first"], "bonding": "shortest distance across 1.99 Å (Mo–O, the film's atom first); contacts within 1.17 times their covalent radii and 0.7 Å of both atoms' shortest: Mo–O 7.7 per nm² at 1.99–2.33 Å, Mo–Ga 5.1 per nm² at 2.66–3.03 Å", "structure": {"cell_A": [[5.346, 0.0, 0.0], [0.0, 14.574, 0.0], [0.0, 0.0, 44.8]], "symbols": "O O O O O Ga Ca Ca Ga Ga Ca Ca Ga O O O O O O O O O O Ga Ca Ca Ga Ga Ca Ca Ga O O O O O O O O O O Ga Ca Ca Ga Ga Ca Ca Ga O O O O O O O O O O Ga Ca Ca Ga Ga Ca Ca Ga O O O O O O O O O O Ga Ca Ca Ga Ga Ca Ca Ga O O O O O O O O O O Ga Ca Ca Ga Ga Ca Ca Ga O O O O O O O O O O Ga Ca Ca Ga Ga Ca Ca Ga O O O O O C Mo Mo Mo Mo C C Mo Mo Mo Mo C C Mo Mo Mo Mo C C Mo Mo Mo Mo C C Mo Mo Mo Mo C C Mo Mo Mo Mo C C Mo Mo Mo Mo C C Mo Mo Mo Mo C C Mo Mo Mo Mo C C Mo Mo Mo Mo C C Mo Mo Mo Mo C C Mo Mo Mo Mo C", "substrate_atoms": 126, "positions_from_the_learned_potential_A": [[4.29, 14.5, 7.15], [4.29, 7.37, 7.15], [0.68, 10.93, 7.54], [2.55, 2.04, 7.82], [2.55, 5.25, 7.82], [2.34, 10.93, 8.13], [0.13, 1.56, 8.02], [0.13, 5.73, 8.02], [2.95, 0.21, 8.32], [2.95, 7.08, 8.32], [5.26, 12.88, 8.33], [5.26, 8.99, 8.33], [2.39, 3.65, 8.64], [3.02, 12.47, 8.69], [3.02, 9.39, 8.69], [0.48, 3.65, 8.91], [1.37, 7.2, 9.4], [1.37, 0.09, 9.4], [4.04, 0.4, 9.85], [4.04, 6.89, 9.85], [3.25, 3.64, 10.33], [0.22, 9.33, 10.66], [0.21, 12.54, 10.66], [5.13, 3.64, 10.64], [2.69, 8.83, 10.87], [2.7, 13.03, 10.87], [0.08, 7.3, 11.03], [0.08, 14.57, 11.03], [2.65, 5.68, 11.23], [2.65, 1.61, 11.23], [5.16, 10.93, 11.43], [0.3, 5.21, 11.44], [0.3, 2.08, 11.44], [3.29, 10.93, 11.73], [4.08, 14.36, 12.41], [4.08, 7.5, 12.41], [1.4, 7.5, 12.46], [1.4, 14.36, 12.46], [0.63, 10.93, 13.14], [2.92, 2.05, 13.43], [2.92, 5.24, 13.43], [2.5, 10.93, 13.44], [0.02, 1.56, 13.68], [0.02, 5.73, 13.68], [2.75, 0.0, 13.82], [2.75, 7.29, 13.82], [0.02, 13.01, 13.97], [0.02, 8.85, 13.97], [2.5, 3.64, 14.21], [2.92, 12.52, 14.22], [2.92, 9.34, 14.22], [0.63, 3.64, 14.51], [1.4, 7.07, 15.19], [1.4, 0.21, 15.19], [4.08, 0.21, 15.24], [4.08, 7.07, 15.24], [3.3, 3.64, 15.92], [0.25, 9.34, 16.22], [0.25, 12.52, 16.22], [5.18, 3.64, 16.22], [2.69, 8.85, 16.46], [2.69, 13.01, 16.46], [0.08, 7.29, 16.61], [0.08, 0.0, 16.61], [2.69, 5.73, 16.76], [2.69, 1.56, 16.76], [5.18, 10.93, 17.0], [0.25, 5.24, 17.0], [0.25, 2.05, 17.0], [3.3, 10.93, 17.3], [4.08, 14.36, 17.98], [4.08, 7.5, 17.98], [1.4, 7.5, 18.03], [1.4, 14.36, 18.03], [0.63, 10.93, 18.71], [2.92, 2.05, 19.0], [2.92, 5.24, 19.0], [2.5, 10.93, 19.01], [0.02, 1.56, 19.25], [0.02, 5.73, 19.25], [2.75, 0.0, 19.39], [2.75, 7.29, 19.39], [0.02, 13.01, 19.54], [0.02, 8.85, 19.54], [2.5, 3.64, 19.78], [2.92, 12.52, 19.79], [2.92, 9.34, 19.79], [0.63, 3.64, 20.08], [1.45, 6.98, 20.86], [1.44, 0.19, 20.8], [4.1, 0.23, 20.78], [4.09, 7.05, 20.8], [3.31, 3.71, 21.49], [0.31, 9.23, 21.79], [0.17, 12.54, 21.9], [5.17, 3.7, 21.76], [2.65, 8.74, 21.96], [2.75, 13.05, 22.07], [0.04, 7.2, 22.18], [0.09, 0.21, 22.12], [2.7, 5.66, 22.53], [2.7, 1.68, 22.44], [5.17, 10.84, 22.41], [0.21, 5.25, 22.67], [0.32, 2.14, 22.52], [3.33, 10.73, 22.76], [4.06, 0.04, 23.47], [3.97, 7.5, 23.49], [1.36, 7.46, 23.84], [1.38, 14.54, 23.62], [0.67, 10.84, 24.12], [3.21, 2.51, 24.5], [2.91, 5.37, 25.11], [2.49, 10.89, 24.45], [5.32, 1.64, 24.74], [0.14, 5.62, 24.95], [2.72, 14.43, 24.99], [2.76, 7.39, 25.1], [5.33, 12.96, 24.5], [5.23, 8.92, 24.83], [2.64, 3.55, 25.86], [3.03, 12.57, 24.65], [2.98, 9.46, 25.51], [0.7, 3.61, 25.63], [4.84, 14.3, 26.28], [4.37, 7.22, 26.14], [4.39, 9.22, 37.65], [0.62, 10.48, 37.36], [2.83, 7.95, 37.36], [5.32, 7.9, 36.2], [3.46, 10.53, 36.2], [1.72, 9.21, 36.22], [4.39, 6.78, 34.65], [2.63, 8.04, 34.66], [0.8, 10.39, 34.66], [3.45, 10.41, 33.25], [5.32, 8.03, 33.25], [1.71, 6.79, 33.22], [4.37, 9.23, 31.76], [0.76, 10.48, 31.71], [2.64, 7.97, 31.71], [5.3, 7.93, 30.38], [3.47, 10.48, 30.33], [1.69, 9.25, 30.34], [4.36, 6.72, 28.84], [2.6, 8.11, 28.85], [0.75, 10.36, 28.78], [3.17, 10.36, 27.48], [0.09, 8.05, 27.72], [1.7, 6.97, 27.19], [4.39, 14.07, 37.65], [0.62, 0.77, 37.36], [2.83, 12.81, 37.36], [5.32, 12.76, 36.2], [3.46, 0.81, 36.2], [1.72, 14.07, 36.22], [4.39, 11.64, 34.65], [2.63, 12.9, 34.66], [0.8, 0.68, 34.66], [3.45, 0.69, 33.25], [5.32, 12.88, 33.25], [1.71, 11.64, 33.22], [4.39, 14.08, 31.75], [0.79, 0.74, 31.72], [2.66, 12.81, 31.71], [5.29, 12.81, 30.33], [3.49, 0.77, 30.32], [1.73, 14.05, 30.33], [4.33, 11.61, 28.71], [2.63, 12.96, 28.76], [0.79, 0.72, 28.91], [3.34, 0.6, 27.44], [0.12, 12.96, 27.62], [1.62, 11.68, 27.28], [4.39, 4.36, 37.65], [0.62, 5.63, 37.36], [2.83, 3.09, 37.36], [5.32, 3.04, 36.2], [3.46, 5.67, 36.2], [1.72, 4.36, 36.22], [4.39, 1.93, 34.65], [2.63, 3.18, 34.66], [0.8, 5.54, 34.66], [3.45, 5.55, 33.25], [5.32, 3.17, 33.25], [1.71, 1.93, 33.22], [4.39, 4.36, 31.76], [0.81, 5.59, 31.69], [2.66, 3.09, 31.69], [5.33, 3.11, 30.37], [3.46, 5.59, 30.34], [1.74, 4.33, 30.26], [4.41, 1.94, 28.75], [2.7, 3.22, 28.68], [0.88, 5.47, 28.72], [3.28, 5.73, 27.41], [0.17, 3.21, 27.51], [1.71, 1.81, 27.38]], "relaxed_positions_A": [[4.29, 14.5, 7.15], [4.29, 7.37, 7.15], [0.68, 10.93, 7.54], [2.55, 2.04, 7.82], [2.55, 5.25, 7.82], [2.34, 10.93, 8.13], [0.13, 1.56, 8.02], [0.13, 5.73, 8.02], [2.95, 0.21, 8.32], [2.95, 7.08, 8.32], [5.26, 12.88, 8.33], [5.26, 8.99, 8.33], [2.39, 3.65, 8.64], [3.02, 12.47, 8.69], [3.02, 9.39, 8.69], [0.48, 3.65, 8.91], [1.37, 7.2, 9.4], [1.37, 0.09, 9.4], [4.04, 0.4, 9.85], [4.04, 6.89, 9.85], [3.25, 3.64, 10.33], [0.22, 9.33, 10.66], [0.21, 12.54, 10.66], [5.13, 3.64, 10.64], [2.69, 8.83, 10.87], [2.7, 13.03, 10.87], [0.08, 7.3, 11.03], [0.08, 14.57, 11.03], [2.65, 5.68, 11.23], [2.65, 1.61, 11.23], [5.16, 10.93, 11.43], [0.3, 5.21, 11.44], [0.3, 2.08, 11.44], [3.29, 10.93, 11.73], [4.08, 14.36, 12.41], [4.08, 7.5, 12.41], [1.4, 7.5, 12.46], [1.4, 14.36, 12.46], [0.63, 10.93, 13.14], [2.92, 2.05, 13.43], [2.92, 5.24, 13.43], [2.5, 10.93, 13.44], [0.02, 1.56, 13.68], [0.02, 5.73, 13.68], [2.75, 0.0, 13.82], [2.75, 7.29, 13.82], [0.02, 13.01, 13.97], [0.02, 8.85, 13.97], [2.5, 3.64, 14.21], [2.92, 12.52, 14.22], [2.92, 9.34, 14.22], [0.63, 3.64, 14.51], [1.4, 7.07, 15.19], [1.4, 0.21, 15.19], [4.08, 0.21, 15.24], [4.08, 7.07, 15.24], [3.3, 3.64, 15.92], [0.25, 9.34, 16.22], [0.25, 12.52, 16.22], [5.18, 3.64, 16.22], [2.69, 8.85, 16.46], [2.69, 13.01, 16.46], [0.08, 7.29, 16.61], [0.08, 0.0, 16.61], [2.69, 5.73, 16.76], [2.69, 1.56, 16.76], [5.18, 10.93, 17.0], [0.25, 5.24, 17.0], [0.25, 2.05, 17.0], [3.3, 10.93, 17.3], [4.08, 14.36, 17.98], [4.08, 7.5, 17.98], [1.4, 7.5, 18.03], [1.4, 14.36, 18.03], [0.63, 10.93, 18.71], [2.92, 2.05, 19.0], [2.92, 5.24, 19.0], [2.5, 10.93, 19.01], [0.02, 1.56, 19.25], [0.02, 5.73, 19.25], [2.75, 0.0, 19.39], [2.75, 7.29, 19.39], [0.02, 13.01, 19.54], [0.02, 8.85, 19.54], [2.5, 3.64, 19.78], [2.92, 12.52, 19.79], [2.92, 9.34, 19.79], [0.63, 3.64, 20.08], [1.42, 7.03, 20.81], [1.43, 0.2, 20.78], [4.1, 0.24, 20.77], [4.09, 7.06, 20.77], [3.31, 3.67, 21.48], [0.29, 9.26, 21.75], [0.19, 12.54, 21.88], [5.17, 3.69, 21.76], [2.63, 8.77, 21.99], [2.75, 13.06, 22.09], [0.03, 7.23, 22.18], [0.09, 0.19, 22.13], [2.68, 5.7, 22.38], [2.72, 1.67, 22.49], [5.16, 10.85, 22.43], [0.21, 5.27, 22.58], [0.32, 2.14, 22.54], [3.32, 10.76, 22.76], [4.08, 0.01, 23.48], [3.96, 7.53, 23.45], [1.33, 7.5, 23.8], [1.39, 14.52, 23.6], [0.68, 10.83, 24.13], [3.19, 2.31, 24.65], [2.82, 5.25, 24.63], [2.5, 10.91, 24.46], [5.4, 1.62, 24.78], [0.09, 5.56, 24.84], [2.73, 14.45, 25.01], [2.73, 7.13, 25.08], [5.34, 12.95, 24.55], [5.18, 8.88, 24.85], [2.68, 3.68, 25.76], [3.06, 12.58, 24.71], [3.06, 9.59, 25.58], [0.69, 3.6, 25.63], [4.81, 14.34, 26.31], [4.36, 7.1, 26.1], [4.35, 9.25, 37.73], [0.57, 10.52, 37.44], [2.78, 7.98, 37.44], [5.28, 7.94, 36.28], [3.42, 10.56, 36.28], [1.68, 9.25, 36.3], [4.34, 6.82, 34.73], [2.58, 8.07, 34.74], [0.76, 10.43, 34.74], [3.41, 10.44, 33.33], [5.28, 8.06, 33.33], [1.67, 6.82, 33.3], [4.34, 9.26, 31.81], [0.73, 10.51, 31.79], [2.57, 8.03, 31.79], [5.25, 7.96, 30.44], [3.41, 10.53, 30.4], [1.63, 9.3, 30.36], [4.35, 6.8, 28.94], [2.55, 8.15, 28.86], [0.68, 10.35, 28.77], [3.1, 10.37, 27.51], [0.08, 7.98, 27.71], [1.73, 6.89, 27.19], [4.35, 14.11, 37.73], [0.57, 0.8, 37.44], [2.78, 12.84, 37.44], [5.28, 12.79, 36.28], [3.42, 0.85, 36.28], [1.68, 14.11, 36.3], [4.34, 11.68, 34.73], [2.58, 12.93, 34.74], [0.76, 0.71, 34.74], [3.41, 0.73, 33.33], [5.28, 12.92, 33.33], [1.67, 11.68, 33.3], [4.34, 14.1, 31.8], [0.75, 0.76, 31.8], [2.59, 12.89, 31.79], [5.23, 12.8, 30.38], [3.45, 0.81, 30.37], [1.69, 14.08, 30.35], [4.25, 11.62, 28.74], [2.54, 12.97, 28.78], [0.75, 0.76, 28.94], [3.3, 0.65, 27.49], [0.04, 13.01, 27.68], [1.54, 11.72, 27.35], [4.35, 4.39, 37.73], [0.57, 5.66, 37.44], [2.78, 3.13, 37.44], [5.28, 3.08, 36.28], [3.42, 5.71, 36.28], [1.68, 4.39, 36.3], [4.34, 1.96, 34.73], [2.58, 3.22, 34.74], [0.76, 5.57, 34.74], [3.41, 5.59, 33.33], [5.28, 3.2, 33.33], [1.67, 1.96, 33.3], [4.34, 4.4, 31.82], [0.77, 5.62, 31.78], [2.6, 3.13, 31.79], [5.28, 3.13, 30.43], [3.41, 5.66, 30.42], [1.69, 4.36, 30.34], [4.37, 2.0, 28.78], [2.66, 3.25, 28.76], [0.85, 5.46, 28.77], [3.32, 5.67, 27.61], [0.13, 3.28, 27.54], [1.69, 1.87, 27.49]], "largest_force_eV_per_A": 0.043}, "notes_on_the_results": {"warnings": ["Ca₂Ga₂O₅'s bare levels, and so the dipole, are those of its partly filled plane, and may be far from a real surface's. So may the line-up, where the crystals hardly bond.", "The crystals have begun to react or mix, and the values include that. These atoms have lost at least half of their shortest bonds to their own crystal, and are bonded to the other: 1 O of Ca₂Ga₂O₅ (from Ga to Mo).", "The comparison with measurements ranked the pairs of endings by their works of separation less the learned potential's costs of cutting their faces, and wasn't repeated with this ranking."]}, "run_times": ["structure search with the learned potential PET-MAD and D3 (198 atoms): 757 s on 16 vCPUs (AMD EPYC).", "r²SCAN+rVV10 potentials and edges of a bulk crystal in our DFT code (18 atoms): 12 s on 16 vCPUs (AMD EPYC).", "HSE06 band edges of a bulk crystal in our DFT code (18 atoms): 12 s on 60 vCPUs (AMD EPYC).", "r²SCAN+rVV10 relaxation of a slab in our DFT code, 7 runs (72 to 198 atoms): 113 to 2,407 s each on 16 vCPUs (AMD EPYC, Intel Xeon).", "r²SCAN+rVV10 single point of a slab in our DFT code, 7 runs (72 to 198 atoms): 48 to 912 s each on 16 vCPUs (AMD EPYC, Intel Xeon).", "r²SCAN+rVV10 single points of two or three slabs that differ in their far faces, for the ranking, in our DFT code, 2 runs (24 to 126 atoms): 147 to 165 s each on 16 vCPUs (Intel Xeon).", "HSE06 band edges of Ca₂Ga₂O₅, at listed points and over the zone, in our DFT code (18 atoms): 18 s on 16 vCPUs (Intel Xeon)."]}